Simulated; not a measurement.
{"material": "P6₃/mmc Zn(0001) on I4₁/amd YVO₄(100)", "family": "metals on semiconductors and insulators", "design": {"substrate": "YVO4", "film": "Zn", "fit": 1}, "method": "One abrupt interface between two stoichiometric slabs in vacuum, at 0 K, with the film strained to the substrate. Indices are on the axes of each space group's standard setting. Each crystal was relaxed beforehand in r²SCAN+rVV10 in VASP. The learned potential PET-MAD ranked its faces and endings, and with D3 chose the arrangement, and but for magnetic metals and some other magnets set the film's thinning and inner displacements and each slab's far face, which DFT holds as they are. r²SCAN+rVV10 in our DFT code (PAW, 480 eV, dipole correction) relaxed up to 6 Å on each side of the interface, and the same atoms of each slab alone, for up to three pairs of endings. The values are those of the pair with the highest work of separation less the cost of its two cuts, which is the potential's less what the bare slabs gain in DFT. Band edges are those of the unstrained bulk crystals in HSE06, plus any spin–orbit shift from r²SCAN in VASP, lined up by the atoms' potentials in each slab's middle, and followed to the interface along any field there.", "check_against_measurements": {"summary": "The barriers were compared with published measurements on 249 pairs, whatever face was measured and with a pair's two barriers related by its measured gap, and were 0.45 eV off for electrons and 0.53 for holes (root mean square), with the largest misses on wide gaps. Their differences between two substrates under one metal beat predicting none, though for electrons only narrowly without the gaps of over 5 eV, but those between two metals on one substrate didn't: they were 0.44 eV off against 0.38, though 70% of those measured at 0.2 eV or more had the right sign. The works were compared with those of 62 pairs, mostly from liquid drops on ceramics or glass and then raised by 28% (the median by which the solid metals' calculated surface energies exceed their liquids' measured surface tensions), and were 0.76 J/m² too high on average, most of all on nitrides, SiC and diamond, and their differences were worse than predicting none (1.04 against 0.54 J/m²). The dipole is unchecked. Where two metals' barriers were calculated to differ by 0.65 eV or more, the measured difference was typically a third of that, so a ranking of metals is the calculation's, and may not hold in real contacts. The 25 electron barriers that were calculated at 0.6 eV or less, with 1.5 eV or more for holes, were 0.5 eV too low on average. About a fifth of the library was added after this comparison: most of its magnets, ordered alloys and semimetals, every crystal of over 24 atoms, and those with Pr, Nd or a noble gas. Eleven electron barriers with those metals, seven of them Cr's, were then 0.77 eV off, or 0.43 without Cr on BN, which was 2.2 eV too low. Three more were stopped unfinished.", "properties": {"electron barrier": {"bar": "missed, with an error in a change of substrate of 0.63 eV, against a bar of 0.40 and 1.31 for predicting no change", "least_change_taken_as_resolved": "0.65 eV"}, "hole barrier": {"bar": "missed, with an error in a change of substrate of 0.80 eV, against a bar of 0.40 and 1.71 for predicting no change", "least_change_taken_as_resolved": "0.8 eV"}}, "failed": {"a barrier's change between two metals on one substrate": "an error of 0.44 eV, against a bar of 0.40 and 0.38 for predicting no change", "work of separation": "an error in a change of 1.04 J/m², against a bar of 0.45 and 0.54 for predicting no change"}}, "warnings": ["Nothing tests how far the two crystals would react in time, or whether this interface could be grown. Other faces, endings or oxygen contents can give very different values."], "caution": "Some of these results are doubtful; see the notes after them.", "substrate": {"formula": "YVO4", "space_group": "I4_1/amd", "lattice_lengths_A": [7.104, 7.104, 6.284], "face": "(100)", "cells_in_the_ending": 1, "outer_planes_before_relaxing": "O₂, Y₂V₂O₄ at 1.3 Å, O₂ at 2.6 Å", "on_the_relaxed_bare_face": "each element's outermost atom lies at a depth of 0.0 Å for O, 1.2 Å for V and 1.3 Å for Y", "hse06_gap_eV": 4.45, "r2scan_rvv10_gap_without_spin_orbit_coupling_eV": 3.3, "spin_orbit_coupling_included": true, "bare_ionisation_energy_eV": 8.65, "bare_electron_affinity_eV": 4.2}, "film": {"formula": "Zn", "space_group": "P6_3/mmc", "lattice_lengths_A": [2.628, 2.628, 4.727], "face": "(0001)", "cells_in_the_ending": 1, "outer_planes_before_relaxing": "Zn, Zn at 2.4 Å", "note": "The lattice lengths are the unstrained crystal's, and the bare levels the strained film's.", "bare_work_function_eV": 4.39}, "fit": "14 cells of Zn(0001) on 2 of YVO₄(100), with [5-4-10] along [010], in 89.3 Å² and 214 atoms; the film is strained by +4.4% and +2.2% in the plane and −7.0% along its normal", "values": {"electron_barrier_eV": 0.36, "hole_barrier_eV": 4.09, "work_of_separation_J_per_m2": 0.5, "shortest_distance_across_A": 2.09, "interface_dipole_eV": -0.16}, "standard_errors": {"electron_barrier_eV": 0.2, "hole_barrier_eV": 0.2, "interface_dipole_eV": 0.2}, "definitions": {"electron_barrier_eV": "The substrate's conduction edge less the Fermi level.", "hole_barrier_eV": "The Fermi level less the substrate's valence edge.", "work_of_separation_J_per_m2": "The energy to part the interface into two relaxed slabs, with the film still strained.", "shortest_distance_across_A": "The shortest distance between an atom of the substrate and one of the film.", "interface_dipole_eV": "How far joining raises the film's levels against the substrate's, from where a common vacuum level puts them.", "standard_errors": "Rough allowances for tied endings, a field in a slab, charge in r²SCAN's bands or a semimetal's gap on the k-mesh. They aren't statistical, and leave out the method's own error."}, "search": ["the learned potential PET-MAD, with D3's dispersion, relaxed 32 placings, and has a work of separation of 0.62 J/m² for this one", "YVO₄ ends, before relaxing and in one cell of its face, in O₂, Y₂V₂O₄ at 1.3 Å, O₂ at 2.6 Å", "Zn ends, before relaxing and in one cell of its face, in Zn, Zn at 2.4 Å"], "other_endings": [], "bonding": "shortest distance across 2.09 Å (Zn–O, the film's atom first); contacts within 1.17 times their covalent radii and 0.7 Å of both atoms' shortest: Zn–O 3.4 per nm² at 2.09–2.19 Å", "structure": {"cell_A": [[0.0, 7.104, 0.0], [-12.567, 0.0, 0.0], [0.0, 0.0, 44.8]], "symbols": "O O Y Y V V O O O O O O O O Y Y V V O O O O O O O O Y Y V V O O O O O O O O Y Y V V O O O O O O O O Y Y V V O O O O O O O O Y Y V V O O O O O O O O Y Y V V O O O O O O O O Y Y V V O O O O O O O O Y Y V V O O O O O O O O Y Y V V O O O O O O O O Y Y V V O O O O O O O O Y Y V V O O O O O O Zn Zn Zn Zn Zn Zn Zn Zn Zn Zn Zn Zn Zn Zn Zn Zn Zn Zn Zn Zn Zn Zn Zn Zn Zn Zn Zn Zn Zn Zn Zn Zn Zn Zn Zn Zn Zn Zn Zn Zn Zn Zn Zn Zn Zn Zn Zn Zn Zn Zn Zn Zn Zn Zn Zn Zn Zn Zn Zn Zn Zn Zn Zn Zn Zn Zn Zn Zn Zn Zn", "substrate_atoms": 144, "positions_from_the_learned_potential_A": [[-1.16, 3.55, 6.64], [-0.4, 0.0, 6.64], [-4.75, 7.1, 7.96], [-3.1, 3.55, 7.96], [-6.29, 3.55, 7.83], [-1.56, 7.1, 7.83], [-5.15, 2.25, 7.77], [-2.7, 1.3, 7.77], [-5.15, 4.85, 7.77], [-2.7, 5.8, 7.77], [-0.5, 7.1, 9.2], [-1.07, 3.55, 9.2], [-4.25, 7.1, 10.14], [-3.61, 3.55, 10.14], [-1.56, 3.55, 11.43], [-6.3, 7.1, 11.43], [-3.14, 7.1, 11.45], [-4.71, 3.55, 11.45], [-2.06, 5.8, 11.46], [-5.8, 4.86, 11.46], [-2.06, 1.31, 11.46], [-5.8, 2.24, 11.46], [-3.62, 3.55, 12.76], [-4.24, 0.0, 12.76], [-1.09, 3.55, 13.68], [-0.48, 0.0, 13.68], [-4.71, 0.0, 15.0], [-3.14, 3.55, 15.0], [-6.28, 3.55, 15.0], [-1.57, 0.0, 15.0], [-5.19, 2.24, 15.0], [-2.67, 1.31, 15.0], [-5.19, 4.87, 15.0], [-2.67, 5.79, 15.0], [-0.48, 0.0, 16.31], [-1.09, 3.55, 16.31], [-4.24, 0.0, 17.23], [-3.62, 3.55, 17.23], [-1.57, 3.55, 18.55], [-6.28, 0.0, 18.55], [-3.14, 0.0, 18.55], [-4.71, 3.55, 18.55], [-2.05, 5.79, 18.55], [-5.81, 4.87, 18.55], [-2.05, 1.31, 18.55], [-5.81, 2.24, 18.55], [-3.62, 3.55, 19.86], [-4.24, 0.0, 19.86], [-1.09, 3.55, 20.79], [-0.48, 0.0, 20.79], [-4.7, 0.0, 22.05], [-3.15, 3.55, 22.05], [-6.29, 3.56, 22.09], [-1.57, 7.1, 22.09], [-5.2, 2.25, 22.11], [-2.66, 1.31, 22.11], [-5.2, 4.86, 22.1], [-2.65, 5.79, 22.1], [-0.46, 7.1, 23.42], [-1.12, 3.54, 23.41], [-4.2, 7.07, 24.34], [-3.66, 3.58, 24.35], [-1.59, 3.55, 25.55], [-6.26, 0.0, 25.55], [-3.14, 0.01, 25.68], [-4.72, 3.55, 25.68], [-2.04, 5.8, 25.77], [-5.82, 4.86, 25.77], [-2.01, 1.3, 25.68], [-5.85, 2.25, 25.68], [-3.55, 3.47, 26.93], [-4.31, 0.09, 26.92], [-7.45, 3.55, 6.64], [-6.69, 0.0, 6.64], [-11.03, 7.1, 7.96], [-9.39, 3.55, 7.96], [-0.01, 3.55, 7.83], [-7.84, 7.1, 7.83], [-11.43, 2.25, 7.77], [-8.99, 1.3, 7.77], [-11.43, 4.85, 7.77], [-8.98, 5.8, 7.77], [-6.78, 7.1, 9.2], [-7.35, 3.55, 9.2], [-10.53, 7.1, 10.14], [-9.89, 3.55, 10.14], [-7.84, 3.55, 11.43], [-0.01, 7.1, 11.43], [-9.43, 7.1, 11.45], [-10.99, 3.55, 11.45], [-8.34, 5.8, 11.46], [-12.08, 4.86, 11.46], [-8.34, 1.31, 11.46], [-12.08, 2.24, 11.46], [-9.9, 3.55, 12.76], [-10.52, 0.0, 12.76], [-7.38, 3.55, 13.68], [-6.76, 0.0, 13.68], [-11.0, 0.0, 15.0], [-9.43, 3.55, 15.0], [0.0, 3.55, 15.0], [-7.85, 0.0, 15.0], [-11.47, 2.24, 15.0], [-8.95, 1.31, 15.0], [-11.47, 4.87, 15.0], [-8.95, 5.79, 15.0], [-6.76, 0.0, 16.31], [-7.38, 3.55, 16.31], [-10.52, 0.0, 17.23], [-9.9, 3.55, 17.23], [-7.85, 3.55, 18.55], [0.0, 0.0, 18.55], [-9.43, 0.0, 18.55], [-11.0, 3.55, 18.55], [-8.33, 5.79, 18.55], [-12.09, 4.87, 18.55], [-8.33, 1.31, 18.55], [-12.09, 2.24, 18.55], [-9.9, 3.55, 19.86], [-10.52, 0.0, 19.86], [-7.38, 3.55, 20.79], [-6.76, 0.0, 20.79], [-10.99, 0.0, 22.05], [-9.44, 3.55, 22.05], [-0.01, 3.55, 22.09], [-7.85, 0.0, 22.09], [-11.49, 2.24, 22.11], [-8.94, 1.31, 22.11], [-11.48, 4.86, 22.12], [-8.94, 5.8, 22.12], [-6.73, 0.01, 23.41], [-7.39, 3.57, 23.42], [-10.5, 0.03, 24.35], [-9.92, 3.52, 24.35], [-7.88, 3.55, 25.57], [-12.55, 7.1, 25.56], [-9.41, 7.1, 25.66], [-11.01, 3.56, 25.66], [-8.29, 5.8, 25.66], [-12.14, 4.86, 25.65], [-8.31, 1.32, 25.75], [-12.11, 2.24, 25.75], [-9.91, 3.64, 26.95], [-10.52, 7.02, 26.95], [-11.63, 1.51, 38.16], [-10.43, 2.53, 35.88], [-11.62, 1.51, 33.69], [-10.42, 2.56, 31.48], [-11.64, 1.54, 29.3], [-0.85, 3.54, 38.16], [-12.23, 4.56, 35.88], [-0.85, 3.54, 33.69], [-12.23, 4.55, 31.51], [-0.81, 3.53, 29.26], [-12.52, 6.08, 38.16], [-11.33, 7.09, 35.88], [-12.52, 6.07, 33.69], [-11.3, 7.09, 31.46], [-12.52, 6.05, 29.28], [-3.55, 3.03, 38.16], [-2.35, 4.05, 35.88], [-3.54, 3.03, 33.69], [-2.37, 4.03, 31.48], [-3.52, 3.03, 28.92], [-2.65, 5.57, 38.16], [-1.45, 6.59, 35.88], [-2.65, 5.57, 33.69], [-1.45, 6.61, 31.55], [-2.6, 5.59, 29.32], [-1.75, 1.0, 38.16], [-0.56, 2.02, 35.88], [-1.75, 1.0, 33.69], [-0.57, 2.03, 31.54], [-1.66, 1.0, 29.22], [-6.24, 2.53, 38.16], [-5.04, 3.54, 35.88], [-6.24, 2.52, 33.69], [-5.03, 3.52, 31.47], [-6.26, 2.52, 29.22], [-5.34, 5.06, 38.16], [-4.15, 6.08, 35.88], [-5.34, 5.06, 33.69], [-4.15, 6.11, 31.48], [-5.36, 5.06, 29.32], [-4.44, 0.5, 38.16], [-3.25, 1.51, 35.88], [-4.44, 0.49, 33.69], [-3.28, 1.52, 31.33], [-4.45, 0.47, 28.92], [-8.93, 2.02, 38.16], [-7.74, 3.03, 35.88], [-8.93, 2.01, 33.69], [-7.72, 3.04, 31.53], [-8.9, 1.99, 29.31], [-8.04, 4.56, 38.16], [-6.84, 5.57, 35.88], [-8.03, 4.55, 33.69], [-6.86, 5.58, 31.54], [-7.98, 4.56, 29.26], [-7.14, 7.09, 38.16], [-5.94, 1.0, 35.88], [-7.13, 7.09, 33.69], [-5.94, 1.0, 31.47], [-7.16, 7.08, 29.25], [-10.73, 4.05, 38.16], [-9.53, 5.06, 35.88], [-10.72, 4.04, 33.69], [-9.57, 5.07, 31.37], [-10.7, 4.02, 28.94], [-9.83, 6.59, 38.16], [-8.64, 0.5, 35.88], [-9.83, 6.58, 33.69], [-8.65, 0.48, 31.51], [-9.84, 6.58, 28.93]], "relaxed_positions_A": [[-1.16, 3.55, 6.64], [-0.4, 0.0, 6.64], [-4.75, 7.1, 7.96], [-3.1, 3.55, 7.96], [-6.29, 3.55, 7.83], [-1.56, 7.1, 7.83], [-5.15, 2.25, 7.77], [-2.7, 1.3, 7.77], [-5.15, 4.85, 7.77], [-2.7, 5.8, 7.77], [-0.5, 7.1, 9.2], [-1.07, 3.55, 9.2], [-4.25, 7.1, 10.14], [-3.61, 3.55, 10.14], [-1.56, 3.55, 11.43], [-6.3, 7.1, 11.43], [-3.14, 7.1, 11.45], [-4.71, 3.55, 11.45], [-2.06, 5.8, 11.46], [-5.8, 4.86, 11.46], [-2.06, 1.31, 11.46], [-5.8, 2.24, 11.46], [-3.62, 3.55, 12.76], [-4.24, 0.0, 12.76], [-1.09, 3.55, 13.68], [-0.48, 0.0, 13.68], [-4.71, 0.0, 15.0], [-3.14, 3.55, 15.0], [-6.28, 3.55, 15.0], [-1.57, 0.0, 15.0], [-5.19, 2.24, 15.0], [-2.67, 1.31, 15.0], [-5.19, 4.87, 15.0], [-2.67, 5.79, 15.0], [-0.48, 0.0, 16.31], [-1.09, 3.55, 16.31], [-4.24, 0.0, 17.23], [-3.62, 3.55, 17.23], [-1.57, 3.55, 18.55], [-6.28, 0.0, 18.55], [-3.14, 0.0, 18.55], [-4.71, 3.55, 18.55], [-2.05, 5.79, 18.55], [-5.81, 4.87, 18.55], [-2.05, 1.31, 18.55], [-5.81, 2.24, 18.55], [-3.62, 3.55, 19.86], [-4.24, 0.0, 19.86], [-1.09, 3.55, 20.79], [-0.48, 0.0, 20.79], [-4.71, 0.0, 22.08], [-3.15, 3.55, 22.09], [-6.29, 3.55, 22.1], [-1.57, 7.1, 22.1], [-5.2, 2.24, 22.1], [-2.66, 1.31, 22.1], [-5.2, 4.87, 22.09], [-2.66, 5.79, 22.09], [-0.48, 7.09, 23.42], [-1.11, 3.54, 23.41], [-4.22, 7.08, 24.32], [-3.64, 3.58, 24.32], [-1.59, 3.55, 25.6], [-6.27, 0.0, 25.6], [-3.15, 0.01, 25.65], [-4.72, 3.54, 25.65], [-2.05, 5.79, 25.76], [-5.81, 4.86, 25.76], [-2.01, 1.3, 25.67], [-5.85, 2.25, 25.67], [-3.57, 3.46, 26.91], [-4.3, 0.09, 26.9], [-7.45, 3.55, 6.64], [-6.69, 0.0, 6.64], [-11.03, 7.1, 7.96], [-9.39, 3.55, 7.96], [-0.01, 3.55, 7.83], [-7.84, 7.1, 7.83], [-11.43, 2.25, 7.77], [-8.99, 1.3, 7.77], [-11.43, 4.85, 7.77], [-8.98, 5.8, 7.77], [-6.78, 7.1, 9.2], [-7.35, 3.55, 9.2], [-10.53, 7.1, 10.14], [-9.89, 3.55, 10.14], [-7.84, 3.55, 11.43], [-0.01, 7.1, 11.43], [-9.43, 7.1, 11.45], [-10.99, 3.55, 11.45], [-8.34, 5.8, 11.46], [-12.08, 4.86, 11.46], [-8.34, 1.31, 11.46], [-12.08, 2.24, 11.46], [-9.9, 3.55, 12.76], [-10.52, 0.0, 12.76], [-7.38, 3.55, 13.68], [-6.76, 0.0, 13.68], [-11.0, 0.0, 15.0], [-9.43, 3.55, 15.0], [0.0, 3.55, 15.0], [-7.85, 0.0, 15.0], [-11.47, 2.24, 15.0], [-8.95, 1.31, 15.0], [-11.47, 4.87, 15.0], [-8.95, 5.79, 15.0], [-6.76, 0.0, 16.31], [-7.38, 3.55, 16.31], [-10.52, 0.0, 17.23], [-9.9, 3.55, 17.23], [-7.85, 3.55, 18.55], [0.0, 0.0, 18.55], [-9.43, 0.0, 18.55], [-11.0, 3.55, 18.55], [-8.33, 5.79, 18.55], [-12.09, 4.87, 18.55], [-8.33, 1.31, 18.55], [-12.09, 2.24, 18.55], [-9.9, 3.55, 19.86], [-10.52, 0.0, 19.86], [-7.38, 3.55, 20.79], [-6.76, 0.0, 20.79], [-10.99, -0.0, 22.09], [-9.43, 3.55, 22.09], [-0.0, 3.55, 22.1], [-7.85, 0.0, 22.09], [-11.48, 2.24, 22.09], [-8.94, 1.31, 22.09], [-11.48, 4.86, 22.1], [-8.94, 5.8, 22.1], [-6.75, 0.01, 23.41], [-7.38, 3.56, 23.42], [-10.53, 0.03, 24.33], [-9.9, 3.52, 24.33], [-7.88, 3.55, 25.61], [-12.56, 7.1, 25.61], [-9.42, 7.09, 25.64], [-11.01, 3.56, 25.63], [-8.28, 5.8, 25.64], [-12.15, 4.86, 25.64], [-8.32, 1.31, 25.75], [-12.11, 2.24, 25.75], [-9.92, 3.65, 26.92], [-10.51, 7.0, 26.93], [-11.62, 1.51, 38.18], [-10.43, 2.53, 35.9], [-11.62, 1.51, 33.71], [-10.43, 2.55, 31.5], [-11.62, 1.53, 29.28], [-0.85, 3.54, 38.18], [-12.22, 4.56, 35.9], [-0.85, 3.54, 33.71], [-12.22, 4.56, 31.53], [-0.81, 3.55, 29.24], [-12.52, 6.08, 38.18], [-11.33, 7.09, 35.9], [-12.52, 6.07, 33.71], [-11.3, 7.09, 31.48], [-12.52, 6.07, 29.25], [-3.54, 3.03, 38.18], [-2.35, 4.05, 35.9], [-3.54, 3.03, 33.71], [-2.37, 4.03, 31.49], [-3.51, 3.03, 28.95], [-2.65, 5.57, 38.18], [-1.45, 6.59, 35.9], [-2.64, 5.57, 33.71], [-1.46, 6.59, 31.53], [-2.62, 5.57, 29.29], [-1.75, 1.01, 38.18], [-0.55, 2.02, 35.9], [-1.75, 1.0, 33.71], [-0.56, 2.02, 31.53], [-1.7, 1.01, 29.21], [-6.24, 2.53, 38.18], [-5.04, 3.54, 35.9], [-6.23, 2.52, 33.71], [-5.02, 3.53, 31.49], [-6.23, 2.52, 29.2], [-5.34, 5.06, 38.18], [-4.14, 6.08, 35.9], [-5.34, 5.06, 33.71], [-4.15, 6.1, 31.5], [-5.33, 5.07, 29.29], [-4.44, 0.5, 38.18], [-3.25, 1.51, 35.9], [-4.44, 0.49, 33.71], [-3.26, 1.51, 31.47], [-4.42, 0.48, 28.95], [-8.93, 2.02, 38.18], [-7.74, 3.03, 35.9], [-8.93, 2.01, 33.71], [-7.74, 3.03, 31.53], [-8.9, 2.0, 29.28], [-8.03, 4.56, 38.18], [-6.84, 5.57, 35.9], [-8.03, 4.55, 33.71], [-6.84, 5.57, 31.53], [-7.99, 4.58, 29.25], [-7.14, 7.09, 38.18], [-5.94, 1.0, 35.9], [-7.13, 7.09, 33.71], [-5.93, 1.01, 31.51], [-7.13, 7.09, 29.24], [-10.73, 4.05, 38.18], [-9.53, 5.06, 35.9], [-10.72, 4.04, 33.71], [-9.55, 5.06, 31.48], [-10.67, 4.03, 28.97], [-9.83, 6.59, 38.18], [-8.63, 0.5, 35.9], [-9.82, 6.58, 33.71], [-8.64, 0.48, 31.51], [-9.84, 6.59, 28.97]], "largest_force_eV_per_A": 0.031}, "notes_on_the_results": {"known_limit": "Against measurements of liquid metals on crystals with a gap, this method's works of separation did worse than predicting no change. They are those of ideal, clean faces, and can be many times the measured ones, above all on diamond, SiC and nitrides. Our DFT code often warns that a k-mesh, which is shifted off Γ, lacks the crystal's symmetry. For 107 bulk crystals with that warning, the HSE06 gaps were within 0.1 eV of VASP's. Its effect on the slabs is untested. ", "warnings": ["The Fermi level has reached r²SCAN's own conduction band, whose carriers hold it back, so the barriers are less sure. The edges are read just behind the relaxed atoms."]}, "run_times": ["structure search with the learned potential PET-MAD and D3 (214 atoms): 576 s on 16 vCPUs (AMD EPYC).", "r²SCAN+rVV10 potentials and edges of a bulk crystal in our DFT code (12 atoms): 9 s on 16 vCPUs (AMD EPYC).", "HSE06 band edges of a bulk crystal in our DFT code (12 atoms): 21 s on 16 vCPUs (Intel Xeon).", "r²SCAN+rVV10 relaxation of a slab in our DFT code, 3 runs (70 to 214 atoms): 26 to 550 s each on 16 vCPUs (AMD EPYC).", "r²SCAN+rVV10 single point of a slab in our DFT code (214 atoms): 729 s on 60 vCPUs (Intel Xeon).", "r²SCAN+rVV10 single point of a slab in our DFT code, 2 runs (70 to 144 atoms): 38 to 313 s each on 16 vCPUs (AMD EPYC)."]}